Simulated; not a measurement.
{"material": "F-43m ZnS(110) on C2/c Y₂MoO₆(100)", "family": "junctions of semiconductors and insulators", "design": {"substrate": "Y2MoO6", "film": "ZnS", "fit": 1}, "method": "One abrupt interface between two stoichiometric slabs in vacuum, at 0 K, with the film strained to the substrate. Indices are on the axes of each space group's standard setting. Each crystal was relaxed beforehand in r²SCAN+rVV10 in VASP. The learned potential PET-MAD ranked its faces and endings, and with D3 chose the arrangement, and but for magnetic metals and some other magnets set the film's thinning and inner displacements and each slab's far face, which DFT holds as they are. r²SCAN+rVV10 in our DFT code (PAW, 480 eV, dipole correction) relaxed up to 6 Å on each side of the interface, and the same atoms of each slab alone, for up to three pairs of endings. The values are those of the pair with the highest work of separation less the cost of its two cuts, which is the potential's less what the bare slabs gain in DFT. Band edges are those of the unstrained bulk crystals in HSE06, plus any spin–orbit shift from r²SCAN in VASP, lined up by the atoms' potentials in each slab's middle, and followed to the interface along any field there.", "check_against_measurements": {"summary": "The valence offsets were compared with published measurements on 103 pairs, whatever face was measured, and the conduction offsets on 40, many of them derived from measured gaps. They were 0.91 and 0.93 eV off (root mean square). Half of the valence offsets were within 0.38 eV, but 19 missed by over 1 eV, and the worst by 3.9 eV. Sorted afterwards, those with a face that is said to be made neutral by a partly filled plane, or with a warning of a field, did no better than predicting no change, and those with a gap of over 6 eV were about 1.2 eV off. The work and the dipole are unchecked. About a fifth of the library was added after this comparison: most of its magnets, ordered alloys and semimetals, every crystal of over 24 atoms, and those with Pr, Nd or a noble gas.", "properties": {"valence offset": {"bar": "missed, with a mean error in a change of 0.92 eV, against a bar of 0.35 and 1.76 for predicting no change", "least_change_taken_as_resolved": "0.95 eV"}, "conduction offset": {"bar": "missed, with a mean error in a change of 0.70 eV, against a bar of 0.35 and 1.42 for predicting no change", "least_change_taken_as_resolved": "0.95 eV"}}}, "known_limit": "Our DFT code often warns that a k-mesh, which is shifted off Γ, lacks the crystal's symmetry. For 107 bulk crystals with that warning, the HSE06 gaps were within 0.1 eV of VASP's. Its effect on the slabs is untested.", "warnings": ["Only those faces of Y₂MoO₆ that have small cells were tried, so it may have one of lower energy.", "Nothing tests how far the two crystals would react in time, or whether this interface could be grown. Other faces, endings or oxygen contents can give very different values."], "caution": "Some of these results are doubtful; see the notes after them.", "substrate": {"formula": "Y2MoO6", "space_group": "C2/c", "lattice_lengths_A": [16.307, 10.98, 5.335], "face": "(100)", "cells_in_the_ending": 1, "outer_planes_before_relaxing": "O₄, Y₂Mo₂ at 1.1 Å, O₄ at 2.1 Å, O₄ at 2.5 Å", "on_the_relaxed_bare_face": "each element's outermost atom lies at a depth of 0.0 Å for O, 1.1 Å for Mo and 1.3 Å for Y", "hse06_gap_eV": 3.33, "r2scan_rvv10_gap_without_spin_orbit_coupling_eV": 2.3, "spin_orbit_coupling_included": true, "bare_ionisation_energy_eV": 6.96, "bare_electron_affinity_eV": 3.63}, "film": {"formula": "ZnS", "space_group": "F-43m", "lattice_lengths_A": [5.37, 5.37, 5.37], "face": "(110)", "cells_in_the_ending": 1, "outer_planes_before_relaxing": "ZnS, ZnS at 1.9 Å", "on_the_relaxed_bare_face": "each element's outermost atom lies at a depth of 0.0 Å for S and 0.6 Å for Zn", "note": "The lattice lengths are the unstrained crystal's, and the bare levels the strained film's.", "hse06_gap_eV": 3.4, "r2scan_rvv10_gap_without_spin_orbit_coupling_eV": 2.7, "spin_orbit_coupling_included": true, "bare_ionisation_energy_eV": 6.79, "bare_electron_affinity_eV": 3.39}, "fit": "3 cells of ZnS(110) on 1 of Y₂MoO₆(100), with [001] along [001], in 58.6 Å² and 168 atoms; the film is strained by −0.7% and −3.6% in the plane and +1.4% along its normal", "values": {"valence_offset_eV": 1.01, "conduction_offset_eV": 1.08, "work_of_separation_J_per_m2": 0.52, "shortest_distance_across_A": 2.02, "interface_dipole_eV": 0.84, "alignment": "staggered (type II), with the lower conduction edge in Y₂MoO₆ and the higher valence edge in ZnS"}, "standard_errors": {}, "definitions": {"valence_offset_eV": "The film's valence edge less the substrate's.", "conduction_offset_eV": "The film's conduction edge less the substrate's.", "work_of_separation_J_per_m2": "The energy to part the interface into two relaxed slabs, with the film still strained.", "shortest_distance_across_A": "The shortest distance between an atom of the substrate and one of the film.", "interface_dipole_eV": "How far joining raises the film's levels against the substrate's, from where a common vacuum level puts them."}, "search": ["the learned potential PET-MAD, with D3's dispersion, relaxed 32 placings, and has a work of separation of 0.54 J/m² for this one", "Y₂MoO₆ ends, before relaxing and in one cell of its face, in O₄, Y₂Mo₂ at 1.1 Å, O₄ at 2.1 Å, O₄ at 2.5 Å", "ZnS ends, before relaxing and in one cell of its face, in ZnS, ZnS at 1.9 Å"], "other_endings": [], "bonding": "shortest distance across 2.02 Å (Zn–O, the film's atom first); contacts within 1.17 times their covalent radii and 0.7 Å of both atoms' shortest: Zn–O 3.4 per nm² at 2.02–2.06 Å, S–Y 1.7 per nm² at 2.96 Å", "structure": {"cell_A": [[5.335, 0.0, 0.0], [0.0, 10.98, 0.0], [0.0, 0.0, 56.0]], "symbols": "O O O O Y Y Mo Mo O O O O O O O O Y Y Y Y O O O O O O O O Mo Mo Y Y O O O O O O O O Y Y Mo Mo O O O O O O O O Y Y Y Y O O O O O O O O Mo Mo Y Y O O O O O O O O Y Y Mo Mo O O O O O O O O Y Y Y Y O O O O O O O O Mo Mo Y Y O O O O Zn S Zn S Zn S Zn S Zn S Zn S Zn S Zn S Zn S Zn S Zn S Zn S Zn S Zn S Zn S Zn S Zn S Zn S Zn S Zn S Zn S Zn S Zn S Zn S Zn S Zn S Zn S Zn S Zn S Zn S", "substrate_atoms": 108, "positions_from_the_learned_potential_A": [[0.94, 5.98, 6.98], [3.6, 5.01, 6.98], [2.69, 8.1, 7.08], [0.02, 2.88, 7.08], [4.08, 9.48, 8.27], [1.41, 1.5, 8.27], [1.72, 6.98, 8.1], [4.39, 4.0, 8.1], [0.35, 7.93, 8.89], [3.02, 3.05, 8.89], [0.26, 10.81, 9.09], [2.93, 0.17, 9.1], [2.49, 5.89, 9.36], [5.16, 5.09, 9.36], [3.06, 8.44, 9.72], [0.4, 2.54, 9.72], [4.23, 1.21, 10.67], [1.56, 9.77, 10.67], [4.27, 6.88, 10.63], [1.6, 4.1, 10.63], [2.84, 2.59, 11.77], [0.17, 8.39, 11.77], [3.38, 5.15, 11.9], [0.71, 5.83, 11.9], [0.27, 0.19, 12.05], [2.94, 10.79, 12.05], [0.08, 3.07, 12.3], [2.74, 7.91, 12.3], [4.01, 3.94, 13.05], [1.34, 7.04, 13.05], [1.73, 1.27, 13.27], [4.4, 9.71, 13.27], [2.78, 3.24, 14.21], [0.12, 7.74, 14.21], [4.83, 4.93, 14.31], [2.16, 6.05, 14.31], [3.52, 0.56, 14.76], [0.85, 10.42, 14.76], [0.23, 2.25, 14.86], [2.89, 8.73, 14.86], [1.28, 4.22, 15.79], [3.95, 6.76, 15.79], [4.33, 1.55, 16.02], [1.67, 9.43, 16.02], [2.94, 2.42, 16.77], [0.27, 8.56, 16.77], [2.73, 5.29, 16.99], [0.07, 5.69, 16.99], [4.98, 0.34, 17.17], [2.31, 10.64, 17.17], [0.18, 2.9, 17.28], [2.85, 8.08, 17.28], [1.45, 6.67, 18.41], [4.12, 4.31, 18.41], [1.45, 1.48, 18.41], [4.12, 9.5, 18.41], [0.05, 8.08, 19.54], [2.72, 2.9, 19.54], [0.59, 10.64, 19.64], [3.26, 0.34, 19.64], [2.83, 5.69, 19.82], [0.16, 5.29, 19.82], [2.63, 8.56, 20.04], [5.3, 2.42, 20.04], [1.23, 9.43, 20.79], [3.9, 1.55, 20.79], [4.28, 6.76, 21.02], [1.61, 4.22, 21.02], [0.0, 8.73, 21.95], [2.67, 2.25, 21.95], [2.04, 10.42, 22.05], [4.71, 0.56, 22.05], [0.74, 6.05, 22.5], [3.4, 4.93, 22.5], [2.78, 7.74, 22.6], [0.11, 3.24, 22.6], [3.83, 9.71, 23.54], [1.17, 1.27, 23.54], [1.55, 7.04, 23.76], [4.22, 3.94, 23.76], [0.13, 7.88, 24.48], [2.85, 3.05, 24.54], [5.28, 10.78, 24.78], [2.62, 0.21, 24.76], [2.23, 5.83, 24.89], [4.89, 5.14, 24.88], [2.7, 8.4, 25.03], [0.1, 2.58, 25.08], [4.02, 1.17, 26.13], [1.33, 9.78, 26.16], [3.96, 6.92, 26.15], [1.39, 4.1, 26.14], [2.68, 2.64, 27.32], [5.11, 8.51, 27.11], [3.24, 5.03, 27.35], [0.44, 5.98, 27.2], [5.33, 0.22, 27.78], [2.66, 10.85, 27.63], [0.16, 3.21, 27.93], [2.47, 7.99, 27.94], [3.93, 3.82, 28.55], [1.05, 6.99, 28.59], [1.55, 1.4, 28.7], [4.1, 9.55, 28.61], [3.51, 2.36, 29.65], [5.2, 7.83, 29.64], [4.27, 4.9, 29.88], [1.7, 5.68, 29.45], [0.45, 7.48, 48.42], [4.67, 9.31, 49.02], [3.51, 5.65, 47.04], [2.12, 7.48, 46.91], [0.81, 7.48, 44.99], [4.76, 5.65, 45.04], [3.49, 9.3, 43.09], [2.11, 7.47, 43.09], [0.83, 7.47, 41.17], [4.78, 9.3, 41.17], [3.49, 5.64, 39.24], [2.11, 7.47, 39.24], [0.83, 7.47, 37.32], [4.78, 5.64, 37.32], [3.48, 5.66, 35.38], [2.08, 7.47, 35.39], [0.86, 7.37, 33.36], [4.71, 5.64, 33.45], [3.29, 5.48, 31.55], [2.22, 7.49, 31.55], [0.45, 0.16, 48.42], [4.67, 1.99, 49.02], [3.51, 9.31, 47.04], [2.12, 0.16, 46.91], [0.81, 0.16, 44.99], [4.76, 9.31, 45.04], [3.49, 1.98, 43.09], [2.11, 0.15, 43.09], [0.83, 0.15, 41.17], [4.78, 1.98, 41.17], [3.49, 9.3, 39.24], [2.11, 0.15, 39.24], [0.83, 0.15, 37.32], [4.78, 9.3, 37.32], [3.48, 9.29, 35.42], [2.1, 0.15, 35.35], [0.88, 0.22, 33.35], [4.92, 9.32, 33.59], [3.26, 9.29, 32.14], [2.1, 0.08, 31.3], [0.45, 3.82, 48.42], [4.67, 5.65, 49.02], [3.51, 1.99, 47.04], [2.12, 3.82, 46.91], [0.81, 3.82, 44.99], [4.76, 1.98, 45.04], [3.49, 5.64, 43.09], [2.11, 3.81, 43.09], [0.83, 3.81, 41.17], [4.78, 5.64, 41.17], [3.49, 1.98, 39.24], [2.11, 3.81, 39.24], [0.83, 3.81, 37.32], [4.78, 1.98, 37.32], [3.5, 1.96, 35.38], [2.12, 3.8, 35.43], [0.76, 3.82, 33.57], [4.73, 1.95, 33.42], [3.25, 2.11, 31.66], [1.77, 3.76, 31.59]], "relaxed_positions_A": [[0.94, 5.98, 6.98], [3.6, 5.01, 6.98], [2.69, 8.1, 7.08], [0.02, 2.88, 7.08], [4.08, 9.48, 8.27], [1.41, 1.5, 8.27], [1.72, 6.98, 8.1], [4.39, 4.0, 8.1], [0.35, 7.93, 8.89], [3.02, 3.05, 8.89], [0.26, 10.81, 9.09], [2.93, 0.17, 9.1], [2.49, 5.89, 9.36], [5.16, 5.09, 9.36], [3.06, 8.44, 9.72], [0.4, 2.54, 9.72], [4.23, 1.21, 10.67], [1.56, 9.77, 10.67], [4.27, 6.88, 10.63], [1.6, 4.1, 10.63], [2.84, 2.59, 11.77], [0.17, 8.39, 11.77], [3.38, 5.15, 11.9], [0.71, 5.83, 11.9], [0.27, 0.19, 12.05], [2.94, 10.79, 12.05], [0.08, 3.07, 12.3], [2.74, 7.91, 12.3], [4.01, 3.94, 13.05], [1.34, 7.04, 13.05], [1.73, 1.27, 13.27], [4.4, 9.71, 13.27], [2.78, 3.24, 14.21], [0.12, 7.74, 14.21], [4.83, 4.93, 14.31], [2.16, 6.05, 14.31], [3.52, 0.56, 14.76], [0.85, 10.42, 14.76], [0.23, 2.25, 14.86], [2.89, 8.73, 14.86], [1.28, 4.22, 15.79], [3.95, 6.76, 15.79], [4.33, 1.55, 16.02], [1.67, 9.43, 16.02], [2.94, 2.42, 16.77], [0.27, 8.56, 16.77], [2.73, 5.29, 16.99], [0.07, 5.69, 16.99], [4.98, 0.34, 17.17], [2.31, 10.64, 17.17], [0.18, 2.9, 17.28], [2.85, 8.08, 17.28], [1.45, 6.67, 18.41], [4.12, 4.31, 18.41], [1.45, 1.48, 18.41], [4.12, 9.5, 18.41], [0.05, 8.08, 19.54], [2.72, 2.9, 19.54], [0.59, 10.64, 19.64], [3.26, 0.34, 19.64], [2.83, 5.69, 19.82], [0.16, 5.29, 19.82], [2.63, 8.56, 20.04], [5.3, 2.42, 20.04], [1.23, 9.43, 20.79], [3.9, 1.55, 20.79], [4.28, 6.76, 21.02], [1.61, 4.22, 21.02], [0.0, 8.73, 21.95], [2.67, 2.25, 21.95], [2.04, 10.42, 22.05], [4.71, 0.56, 22.05], [0.74, 6.05, 22.5], [3.4, 4.93, 22.5], [2.78, 7.74, 22.6], [0.11, 3.24, 22.6], [3.83, 9.71, 23.54], [1.17, 1.27, 23.54], [1.55, 7.04, 23.76], [4.22, 3.94, 23.76], [0.13, 7.89, 24.48], [2.85, 3.05, 24.53], [5.29, 10.79, 24.76], [2.63, 0.21, 24.75], [2.24, 5.83, 24.88], [4.89, 5.15, 24.86], [2.69, 8.4, 25.02], [0.1, 2.59, 25.07], [4.02, 1.17, 26.13], [1.34, 9.79, 26.16], [3.95, 6.92, 26.16], [1.39, 4.1, 26.15], [2.69, 2.63, 27.31], [5.12, 8.52, 27.1], [3.26, 5.02, 27.31], [0.46, 6.0, 27.16], [5.35, 0.22, 27.75], [2.67, 10.86, 27.61], [0.18, 3.22, 27.93], [2.48, 8.01, 27.91], [3.94, 3.82, 28.55], [1.05, 7.01, 28.56], [1.56, 1.41, 28.71], [4.1, 9.56, 28.6], [3.54, 2.36, 29.63], [5.2, 7.83, 29.62], [4.27, 4.92, 29.86], [1.7, 5.7, 29.41], [0.45, 7.46, 48.42], [4.67, 9.29, 49.02], [3.51, 5.63, 47.03], [2.11, 7.46, 46.9], [0.81, 7.46, 44.98], [4.75, 5.63, 45.04], [3.49, 9.28, 43.09], [2.11, 7.45, 43.09], [0.82, 7.45, 41.17], [4.78, 9.28, 41.17], [3.49, 5.62, 39.24], [2.11, 7.45, 39.24], [0.82, 7.45, 37.31], [4.78, 5.62, 37.31], [3.48, 5.64, 35.39], [2.08, 7.45, 35.38], [0.85, 7.35, 33.38], [4.7, 5.61, 33.44], [3.28, 5.47, 31.54], [2.19, 7.47, 31.53], [0.45, 0.14, 48.42], [4.67, 1.97, 49.02], [3.51, 9.29, 47.03], [2.11, 0.14, 46.9], [0.81, 0.14, 44.98], [4.75, 9.29, 45.04], [3.49, 1.96, 43.09], [2.11, 0.13, 43.09], [0.82, 0.13, 41.17], [4.78, 1.96, 41.17], [3.49, 9.28, 39.24], [2.11, 0.13, 39.24], [0.82, 0.13, 37.31], [4.78, 9.28, 37.31], [3.48, 9.27, 35.43], [2.1, 0.13, 35.34], [0.88, 0.21, 33.35], [4.91, 9.3, 33.58], [3.25, 9.26, 32.14], [2.11, 0.07, 31.28], [0.45, 3.8, 48.42], [4.67, 5.63, 49.02], [3.51, 1.97, 47.03], [2.11, 3.8, 46.9], [0.81, 3.8, 44.98], [4.75, 1.97, 45.04], [3.49, 5.62, 43.09], [2.11, 3.79, 43.09], [0.82, 3.79, 41.17], [4.78, 5.62, 41.17], [3.49, 1.96, 39.24], [2.11, 3.79, 39.24], [0.82, 3.79, 37.31], [4.78, 1.96, 37.31], [3.5, 1.95, 35.39], [2.11, 3.78, 35.41], [0.76, 3.81, 33.55], [4.72, 1.93, 33.41], [3.27, 2.1, 31.65], [1.77, 3.74, 31.55]], "largest_force_eV_per_A": 0.05}, "notes_on_the_results": {"warnings": ["The joined cell has rearranged, moving an atom of O in Y₂MoO₆ by 1.3 Å, and another search could end elsewhere."]}, "run_times": ["structure search with the learned potential PET-MAD and D3 (168 atoms): 341 s on 16 vCPUs (Intel Xeon).", "r²SCAN+rVV10 potentials and edges of a bulk crystal in our DFT code, 2 runs (2 to 36 atoms): 4 to 29 s each on 16 vCPUs (AMD EPYC, Intel Xeon).", "HSE06 band edges of a bulk crystal in our DFT code (36 atoms): 14 s on 60 vCPUs (AMD EPYC).", "HSE06 band edges of a bulk crystal in our DFT code (2 atoms): 9 s on 16 vCPUs (Intel Xeon).", "r²SCAN+rVV10 relaxation of a slab in our DFT code, 3 runs (60 to 168 atoms): 43 to 610 s each on 16 vCPUs (AMD EPYC).", "r²SCAN+rVV10 single point of a slab in our DFT code, 3 runs (60 to 168 atoms): 25 to 157 s each on 16 vCPUs (AMD EPYC)."]}